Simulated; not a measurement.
{"series": "The Σ35 (513)[11-2] symmetric tilt boundary in diamond crystals", "what_changes": "the crystal", "about": "These values are gathered from the members' own records, and the series may have further members that aren't given here. A pair of members is compared in the methods that have both. The methods disagree on it if two put it in opposite orders, each by more than any stated margin, and it's otherwise too close to tell if one is within that margin. Signs are counted likewise. A percentage is null where the mean size is within the margin. Agreement between methods doesn't show that they're right.", "quantities": [{"quantity": "the boundary's energy, in J/m²", "methods_and_checks": ["DFT at 0 K in the DFT code, on the lowest form that a search with potentials found, but for any that was set aside. r²SCAN relaxed it, and HSE06 and PBEsol are single points, scaled to their own bulk volumes. The parted faces keep the boundary's repeat, with no larger reconstruction, and may keep part of the boundary. A larger repeat or a further search may find a weaker cut. Our energies of semiconductors' boundaries have no lab check, as we found no usable measurement in Si or Ge."], "members": [{"member": "Ge", "r²SCAN": 0.385, "HSE06": 0.377, "PBEsol": 0.323}, {"member": "Si", "r²SCAN": 0.454, "HSE06": 0.445, "PBEsol": 0.384}], "agreement": {"margin": 0.02, "all methods": {"on_each_member's_sign": {"agree": 2, "disagree": 0}, "on_each_pair's_order": {"agree": 1, "disagree": 0}}, "HSE06 against r²SCAN": {"on_each_member's_sign": {"agree": 2, "disagree": 0}, "on_each_pair's_order": {"agree": 1, "disagree": 0}, "mean_difference": -0.0085, "mean_absolute_difference_as_percent_of_the_mean_size": 2.0, "mean_absolute_difference_in_changes_between_members_as_percent_of_their_mean_size": 1.4}, "PBEsol against r²SCAN": {"on_each_member's_sign": {"agree": 2, "disagree": 0}, "on_each_pair's_order": {"agree": 1, "disagree": 0}, "mean_difference": -0.066, "mean_absolute_difference_as_percent_of_the_mean_size": 15.7, "mean_absolute_difference_in_changes_between_members_as_percent_of_their_mean_size": 11.6}}}, {"quantity": "the work of separation, in J/m²", "methods_and_checks": ["DFT at 0 K in the DFT code, on the lowest form that a search with potentials found, but for any that was set aside. r²SCAN relaxed it, and HSE06 and PBEsol are single points, scaled to their own bulk volumes. The parted faces keep the boundary's repeat, with no larger reconstruction, and may keep part of the boundary. A larger repeat or a further search may find a weaker cut. Our energies of semiconductors' boundaries have no lab check, as we found no usable measurement in Si or Ge."], "members": [{"member": "Ge", "r²SCAN": 2.13, "HSE06": 2.11, "PBEsol": 1.99}, {"member": "Si", "r²SCAN": 2.96, "HSE06": 3.0, "PBEsol": 2.86}], "agreement": {"margin": 0.04, "all methods": {"on_each_member's_sign": {"agree": 2, "disagree": 0}, "on_each_pair's_order": {"agree": 1, "disagree": 0}}, "HSE06 against r²SCAN": {"on_each_member's_sign": {"agree": 2, "disagree": 0}, "on_each_pair's_order": {"agree": 1, "disagree": 0}, "mean_difference": 0.01, "mean_absolute_difference_as_percent_of_the_mean_size": 1.2, "mean_absolute_difference_in_changes_between_members_as_percent_of_their_mean_size": 7.2}, "PBEsol against r²SCAN": {"on_each_member's_sign": {"agree": 2, "disagree": 0}, "on_each_pair's_order": {"agree": 1, "disagree": 0}, "mean_difference": -0.12, "mean_absolute_difference_as_percent_of_the_mean_size": 4.7, "mean_absolute_difference_in_changes_between_members_as_percent_of_their_mean_size": 4.8}}}, {"quantity": "the excess volume, in Å³/Å²", "methods_and_checks": ["DFT at 0 K in the DFT code, on the lowest form that a search with potentials found, but for any that was set aside. r²SCAN relaxed it, and HSE06 and PBEsol are single points, scaled to their own bulk volumes. The parted faces keep the boundary's repeat, with no larger reconstruction, and may keep part of the boundary. A larger repeat or a further search may find a weaker cut. Our energies of semiconductors' boundaries have no lab check, as we found no usable measurement in Si or Ge."], "members": [{"member": "Ge", "r²SCAN": 0.11}, {"member": "Si", "r²SCAN": 0.1}]}]}